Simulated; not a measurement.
{"series": "Local modes of H_i in α-Al₂O₃, by charge", "what_changes": "the charge", "about": "These values are gathered from the members' own records, and the series may have further members that aren't given here. A pair of members is compared in the methods that have both. The methods disagree on it if two put it in opposite orders, each by more than any stated margin, and it's otherwise too close to tell if one is within that margin. Signs are counted likewise. A percentage is null where the mean size is within the margin. Agreement between methods doesn't show that they're right.", "quantities": [{"quantity": "the harmonic wavenumber of the highest local vibrational mode of the defect's light atoms and their neighbours, in cm⁻¹", "methods_and_checks": ["Plane-wave PAW DFT in VASP, by finite displacements, in cells of 64 to 224 sites. Each method relaxes the defect itself, on one fixed lattice. A mode counts as local only outside the host's phonon bands, so a defect with none may still vibrate faster than one whose mode lies in a gap between them. Another method's value is for the mode that is highest in r²SCAN, though it may not be that method's own highest. It's r²SCAN's value times their ratio, which may be from a smaller cell or fewer k-points. A small v is a vacancy. For modes of H, r²SCAN passed a check against 43 measured lines, mostly stretches, in Si, Ge, III–V and II–VI compounds and oxides. Taking the anharmonic fundamental where one is given, it was 3.3% off on average and 12% at worst, and its changes between defects in one host were 15% off, with the right sign in all 61 that were over 3%. Ten of those stretches have only a harmonic value, which was 5% too high on average. With the same anharmonic shifts, HSE06 was about 4% off (mostly too high), PBEsol 6% (mostly too low) and RPBE 3%."], "members": [{"member": "-1", "note": "In r²SCAN it lies 151% above the host's phonon bands. The light atom with the largest share is H (98%), which is nearest to Al at 1.65 Å and Al at 1.65 Å.", "r²SCAN": 2198.0, "HSE06": 2185.0, "PBEsol": 2121.0, "RPBE": 2151.0}, {"member": "+1", "note": "In r²SCAN it lies 257% above the host's phonon bands. The light atom with the largest share is H (94%), which is nearest to O at 1.00 Å.", "r²SCAN": 3131.0, "HSE06": 3223.0, "PBEsol": 2821.0, "RPBE": 3013.0}], "agreement": {"margin": 10.0, "all methods": {"on_each_member's_sign": {"agree": 2, "disagree": 0}, "on_each_pair's_order": {"agree": 1, "disagree": 0}}, "HSE06 against r²SCAN": {"on_each_member's_sign": {"agree": 2, "disagree": 0}, "on_each_pair's_order": {"agree": 1, "disagree": 0}, "mean_difference": 39.5, "mean_absolute_difference_as_percent_of_the_mean_size": 2.0, "mean_absolute_difference_in_changes_between_members_as_percent_of_their_mean_size": 11.3}, "PBEsol against r²SCAN": {"on_each_member's_sign": {"agree": 2, "disagree": 0}, "on_each_pair's_order": {"agree": 1, "disagree": 0}, "mean_difference": -194.0, "mean_absolute_difference_as_percent_of_the_mean_size": 7.3, "mean_absolute_difference_in_changes_between_members_as_percent_of_their_mean_size": 25.0}, "RPBE against r²SCAN": {"on_each_member's_sign": {"agree": 2, "disagree": 0}, "on_each_pair's_order": {"agree": 1, "disagree": 0}, "mean_difference": -82.5, "mean_absolute_difference_as_percent_of_the_mean_size": 3.1, "mean_absolute_difference_in_changes_between_members_as_percent_of_their_mean_size": 7.6}}}]}